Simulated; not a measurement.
{"title": "Diffusion of I through ZrSi₂, as an interstitial", "series": ["I in silicides, between the sites", "Light impurities in ZrSi₂, between the sites"], "method": "Plane-wave PAW DFT in VASP 6.6.1, in a neutral periodic cell of the ideal crystal, of fixed size, with no spin–orbit coupling. The supercells have no spin, though PBEsol tested the guest's main structures for a moment. The learned potentials PET-MAD-S 1.6 and PET-OMat-S 1.0 proposed structures and shaped the optimiser's steps, and give none of the values. r²SCAN relaxed them with quicker settings: a coarse 2×2×2 k-mesh, a smearing of 0.2 eV, a cutoff of 400 eV, and softer PAW datasets, some with fewer semicore shells. Those also gave the guest's force constants, by central differences with the host held still. Its final energies are single points at 500 eV, with the recommended or harder datasets, on a 4×4×4 mesh in the coarse mesh's density (Harris's energy), extrapolated from a smearing of 0.1 eV to none. For those each structure was given any symmetry that it had within 0.1 Å, and stretched to those datasets' lattice, which was relaxed at 800 eV. r²SCAN+rVV10, PBEsol and RPBE gave single points at those structures on the coarse mesh, stretched to each one's own lattice (for r²SCAN+rVV10 only to first order, by the pressure), and take r²SCAN's correction for the mesh and its force constants. Each relaxed its own gases and elements.", "search": "Between them the potentials found 51 forms and tried 201 paths. r²SCAN's runs on those that could matter numbered 57 for single points, 4 for relaxations and 10 for searches for saddles. Each new saddle that converged was followed down to its ends. Twenty random cases were searched again, harder and from another seed but with the same potentials. They gave no path that was over 0.02 eV (1%) lower. The guest may push out a host atom that stays near, but the crystal has no other defect. In a real film, grain boundaries are often much faster than the lattice.", "definitions": "A migration barrier is the highest saddle of the lowest path found on which the guest can travel without end in those directions, over its lowest form. Directions are on the conventional cell's three axes. The diffusivity is a lone interstitial's, from harmonic transition-state theory for each hop found, summed over the crystal's network of them. It counts only the guest's own vibrations, and leaves out the host's, tunnelling, recrossing, expansion, melting and changes of phase. The theory fails where a barrier is under a few kT, and an error of 0.1 eV is 0.75 decades at 400 °C. The activation energy and D₀ are those of the tangent to ln D against 1/kT. The permeability is the interstitials' steady flux times a film's thickness, with 1 bar of each named gas on one side and no guest on the other. It assumes a dilute solution, surfaces in equilibrium with the gases, and that no compound of the guest forms, so under a reactive gas it's only a coefficient, to be scaled down to the guest's real activity. A relaxation volume is the defect's swelling of the crystal at a fixed shape: the rise in the cell's pressure times its volume, over the bulk modulus for an even scaling of the perfect crystal. A free crystal's can differ much where the crystal is anisotropic or its atoms shift under pressure, and a small one even in sign. The strain energy is roughly what the even swelling would release, and hasn't been taken off.", "known_errors": "We found no sound measurement for this sort of guest and host, so these values are unchecked. In tests, a still finer mesh moved barriers by up to 0.04 eV (3%) in eight cases, harder datasets at 600 eV by up to 0.01 eV (1%) in six, and a self-consistent density by as much in five. The fine mesh's own correction can be 0.2 eV (about 10%), so the path that the coarse one chose may not be quite the lowest. The cell's size wasn't tested. Relaxation volumes come from the coarse mesh, and were up to 12% off for five interstitials, and probably about 20% for copper's vacancy, though one doubtful test gave 50%. A hop that seemed to lie well under the highest had only one single point, which can miss its top.", "doubts": ["Some of these results are doubtful; see the notes after them."], "host": {"name": "ZrSi₂", "structure": "ZrSi₂ type (C49)", "space_group": "Cmcm (63)", "r²SCAN lattice constants, Å": [3.688, 14.867, 3.666], "r²SCAN bulk modulus, under a uniform stretch with no relaxation, GPa": 136, "supercell": "120 sites, about 14 Å or more from their images", "formation energy, eV per atom": {"r²SCAN": -0.66, "r²SCAN+rVV10": -0.68, "PBEsol": -0.76, "RPBE": -0.63}, "r²SCAN mean Bader charges, e": {"Zr": 1.41, "Si": -0.71}}, "traps": "In r²SCAN, the Si vacancy binds this guest by 3.99 eV. In r²SCAN, the Zr vacancy binds this guest by 2.81 eV. That vacancy isn't a plain one: with the guest a host atom leaves its site. With vacancies in equilibrium, r²SCAN has at most about 10^-23 of the guests as interstitials at 400 °C. So a measured diffusivity would be that much lower, unless the guest moves faster with vacancies, which wasn't calculated. Such traps lower the effective diffusivity, but not the steady permeation by interstitials.", "values": {"migration barrier within the (0 1 0) plane, eV": {"static": {"r²SCAN": 1.7, "r²SCAN+rVV10": 1.73, "PBEsol": 1.71, "RPBE": 1.58}, "with zero-point energies": {"r²SCAN": 1.69, "r²SCAN+rVV10": 1.72, "PBEsol": 1.71, "RPBE": 1.57}}, "migration barrier in all three dimensions, eV": {"static": {"r²SCAN": 3.85, "r²SCAN+rVV10": 3.93, "PBEsol": 3.79, "RPBE": 3.52}, "with zero-point energies": {"r²SCAN": 3.85, "r²SCAN+rVV10": 3.93, "PBEsol": 3.78, "RPBE": 3.52}}, "agreement": "r²SCAN, r²SCAN+rVV10, PBEsol and RPBE put the lowest static barrier from 1.58 to 1.73 eV, a spread of 9% of r²SCAN's value.", "diffusivity in the fastest direction": {"direction, in r²SCAN at 400 °C": "along [1 0 0]", "log₁₀ D, with D in m²/s": {"100 °C": {"r²SCAN": -30.1, "r²SCAN+rVV10": -30.5, "PBEsol": -30.3, "RPBE": -28.5}, "400 °C": {"r²SCAN": -20.0, "r²SCAN+rVV10": -20.2, "PBEsol": -20.1, "RPBE": -19.1}, "800 °C": {"r²SCAN": -15.4, "r²SCAN+rVV10": -15.5, "PBEsol": -15.4, "RPBE": -14.8}}, "activation energy at 400 °C, eV": {"r²SCAN": 1.67, "r²SCAN+rVV10": 1.69, "PBEsol": 1.68, "RPBE": 1.54}, "log₁₀ D₀ at 400 °C, with D₀ in m²/s": {"r²SCAN": -7.5, "r²SCAN+rVV10": -7.6, "PBEsol": -7.5, "RPBE": -7.5}}, "diffusivity in the slowest direction": {"direction, in r²SCAN at 400 °C": "along [0 1 0]", "log₁₀ D, with D in m²/s": {"100 °C": {"r²SCAN": -58.4, "r²SCAN+rVV10": -59.5, "PBEsol": -57.6, "RPBE": -54.0}, "400 °C": {"r²SCAN": -35.2, "r²SCAN+rVV10": -35.8, "PBEsol": -34.8, "RPBE": -32.8}, "800 °C": {"r²SCAN": -24.5, "r²SCAN+rVV10": -24.9, "PBEsol": -24.2, "RPBE": -22.9}}, "activation energy at 400 °C, eV": {"r²SCAN": 3.86, "r²SCAN+rVV10": 3.93, "PBEsol": 3.79, "RPBE": 3.52}, "log₁₀ D₀ at 400 °C, with D₀ in m²/s": {"r²SCAN": -6.4, "r²SCAN+rVV10": -6.4, "PBEsol": -6.4, "RPBE": -6.4}}, "log₁₀ of the permeability in the fastest direction, in atoms m⁻¹ s⁻¹": {"under I₂": {"100 °C": {"r²SCAN": -89.3, "r²SCAN+rVV10": -87.1, "PBEsol": -85.0, "RPBE": -88.8}, "400 °C": {"r²SCAN": -42.0, "r²SCAN+rVV10": -40.8, "PBEsol": -39.6, "RPBE": -41.8}, "800 °C": {"r²SCAN": -20.1, "r²SCAN+rVV10": -19.4, "PBEsol": -18.5, "RPBE": -19.9}}, "under HI and H₂": {"100 °C": {"r²SCAN": -91.0, "r²SCAN+rVV10": -88.7, "PBEsol": -86.8, "RPBE": -90.0}, "400 °C": {"r²SCAN": -43.2, "r²SCAN+rVV10": -41.9, "PBEsol": -40.8, "RPBE": -42.7}, "800 °C": {"r²SCAN": -21.0, "r²SCAN+rVV10": -20.2, "PBEsol": -19.4, "RPBE": -20.6}}}}, "the lowest form, in r²SCAN": {"form": "The guest is on a site of Si, 0.08 Å from its centre. An atom of Si (4.0 Å from the guest) lies off the sites, or shares one.", "guest's nearest atoms' distances, Å": {"Si": [2.88, 2.88, 2.91, 2.95, 3.44, 3.47, 3.5, 3.52, 3.63, 3.73], "Zr": [2.88, 2.9, 2.9, 2.91]}, "guest's Bader charge, e": -0.56, "guest's Bader volume, Å³": 24.7, "quanta of the guest's vibrations, meV": [17, 18, 18], "relaxation volume, Å³": 31.6, "strain energy of the fixed cell, eV": 0.21, "atoms around the guest (x y z from it, Å)": "Si -2.16 -0.02 1.90; Zr -0.07 2.19 1.87; Si 1.98 0.01 -2.09; Zr 1.90 -2.19 -0.11; Zr -0.04 2.14 -1.95; Zr -1.97 -2.14 -0.07; Si -2.06 0.01 -2.06; Si 2.41 -0.27 1.69; Si -0.03 -2.95 1.77; Si 1.79 2.98 -0.05; Si -1.87 2.96 -0.06"}, "the highest saddle for travel within the (0 1 0) plane, in r²SCAN": {"on a hop in which": "the guest moves 1.25 Å", "form": "The guest lies 1.3 Å from the nearest site, which is one of Si. Sites with no atom of their own within 0.7 Å: Si (1.3 Å from the guest), Si (1.3 Å from the guest). An atom of Si (2.9 Å from the guest) lies off the sites, or shares one. An atom of Si (2.9 Å from the guest) lies off the sites, or shares one.", "guest's nearest atoms' distances, Å": {"Zr": [2.72, 2.72], "Si": [2.92, 2.92, 3.08, 3.08, 3.1, 3.1, 3.26, 3.26]}, "guest's Bader charge, e": -0.58, "guest's Bader volume, Å³": 25.6, "quanta of the guest's vibrations across the path, meV": [12, 27], "relaxation volume, Å³": 34.5, "strain energy of the fixed cell, eV": 0.25, "atoms around the guest (x y z from it, Å)": "Zr -0.96 -2.31 1.07; Zr 0.96 2.31 -1.07; Si 0.91 -0.83 2.65; Si -0.91 0.83 -2.65; Si 2.91 0.01 -0.98; Si -2.91 -0.01 0.98; Si 1.24 -0.01 -2.84; Si -1.24 0.01 2.84; Si 0.90 -3.01 -0.89; Si -0.90 3.01 0.89"}, "the highest saddle for travel in all three dimensions, in r²SCAN": {"on a hop in which": "the guest moves 3.39 Å, an atom of Si moves 2.45 Å, an atom of Si moves 2.36 Å and an atom of Si moves 2.2 Å", "form": "The guest lies 1.39 Å from the nearest site, which is one of Si. Sites with no atom of their own within 0.7 Å: Si (1.4 Å from the guest), Si (2.1 Å from the guest). An atom of Si (2.8 Å from the guest) lies off the sites, or shares one. An atom of Si (5.7 Å from the guest) lies off the sites, or shares one.", "guest's nearest atoms' distances, Å": {"Zr": [2.59, 2.68], "Si": [2.65, 2.83, 2.84, 3.16, 3.19]}, "guest's Bader charge, e": -0.57, "guest's Bader volume, Å³": 25.0, "quanta of the guest's vibrations across the path, meV": [19, 28], "relaxation volume, Å³": 43.0, "strain energy of the fixed cell, eV": 0.39, "atoms around the guest (x y z from it, Å)": "Zr 0.94 1.20 -2.10; Si -1.26 -1.19 -2.01; Zr 0.92 1.00 2.31; Si -1.40 -1.20 2.15; Si 0.82 -1.95 1.90; Si -2.96 -1.11 0.12; Si 2.58 1.86 0.11; Si 2.67 -1.09 -1.75; Zr -1.03 -3.22 0.17; Si -0.98 2.85 1.67"}, "path": {"about": "These hops can be repeated without end, with any steps between forms that differ by under 0.35 Å, which are taken to have no barrier and aren't listed. Energies here are r²SCAN's with the quicker settings, which can be 0.1 eV or more off, over form A, which is the lowest. A form with no energy wasn't fully relaxed in DFT, and its shape may be a learned potential's.", "forms": {"A": {"energy, eV": 0.0, "form": "The guest is on a site of Si, 0.08 Å from its centre. An atom of Si (4.0 Å from the guest) lies off the sites, or shares one.", "guest's nearest atoms' distances, Å": {"Si": [2.88, 2.88, 2.91, 2.95, 3.44, 3.47, 3.5, 3.52, 3.63, 3.73], "Zr": [2.88, 2.9, 2.9, 2.91]}}, "B": {"energy, eV": 0.78, "form": "The guest is on a site of Si, 0.33 Å from its centre. An atom of Si (2.7 Å from the guest) lies off the sites, or shares one.", "guest's nearest atoms' distances, Å": {"Si": [2.68, 2.7, 2.7, 3.12, 3.12, 3.4, 3.4, 3.43, 3.43], "Zr": [2.75, 2.93, 2.93, 2.97]}}, "C": {"energy, eV": null, "form": "The guest lies 0.71 Å from the nearest site, which is one of Si. Sites with no atom of their own within 0.7 Å: Si (0.7 Å from the guest), Si (1.9 Å from the guest). An atom of Si (2.8 Å from the guest) lies off the sites, or shares one. An atom of Si (3.2 Å from the guest) lies off the sites, or shares one.", "guest's nearest atoms' distances, Å": {"Zr": [2.73, 2.81, 3.16, 3.17], "Si": [2.76, 2.83, 3.08, 3.18, 3.24, 3.27, 3.32, 3.44, 3.5]}}}, "hops": [{"from": "A", "to": "B", "in which": "an atom of Si moves 2.04 Å and an atom of Si moves 1.68 Å", "top, eV": 1.5}, {"from": "B", "to": "C", "in which": "an atom of Si moves 1.47 Å", "top, eV": 1.63}, {"from": "C", "to": "C", "in which": "the guest moves 1.25 Å", "top, eV": 1.72}, {"from": "C", "to": "B", "in which": "an atom of Si moves 1.47 Å", "top, eV": 1.63}, {"from": "B", "to": "A", "in which": "an atom of Si moves 2.04 Å and an atom of Si moves 1.68 Å", "top, eV": 1.5}]}, "notes_on_the_results": {"doubts": ["In the lowest interstitial at least one of the host's atoms has left its own site, which may take a high barrier. The values assume that such an atom stays near, though it may go off altogether and leave the guest with a vacancy.", "The fixed cell holds 0.25 eV of strain with the highest saddle, and in a larger one its energy would probably be lower by half of that or more.", "The fixed cell holds 0.39 eV of strain with the highest saddle of a further direction, and in a larger one its energy would probably be lower by half of that or more."]}, "run_times": ["a perfect crystal, relaxed in r²SCAN in VASP, 4 runs (2 to 6 atoms): 74 to 1,151 s each on 32 vCPUs (AMD EPYC, Intel Xeon).", "a perfect crystal, relaxed in PBEsol in VASP, 3 runs (2 to 6 atoms): 35 to 1,003 s each on 32 vCPUs (AMD EPYC).", "a perfect crystal, relaxed in RPBE in VASP, 3 runs (2 to 6 atoms): 33 to 723 s each on 32 vCPUs (AMD EPYC, Intel Xeon).", "a perfect crystal, relaxed in r²SCAN+rVV10 in VASP, 3 runs (2 to 6 atoms): 77 to 1,486 s each on 32 vCPUs (AMD EPYC).", "a reference gas, relaxed in r²SCAN in VASP, with its vibrations, 3 runs (2 atoms): 191 to 381 s each on 16 vCPUs (AMD EPYC, Intel Xeon).", "a reference gas, relaxed in PBEsol in VASP, with its vibrations, 3 runs (2 atoms): 65 to 195 s each on 16 vCPUs (AMD EPYC).", "a reference gas, relaxed in RPBE in VASP, with its vibrations, 3 runs (2 atoms): 65 to 102 s each on 16 vCPUs (AMD EPYC).", "a reference gas, relaxed in r²SCAN+rVV10 in VASP, with its vibrations, 3 runs (2 atoms): 435 to 550 s each on 16 vCPUs (AMD EPYC, Intel Xeon).", "single points in r²SCAN and r²SCAN+rVV10 in VASP, with Bader charges by critic2, and r²SCAN's levels on the fine mesh, 9 runs (120 to 121 atoms): 3,557 to 7,813 s each on 32 vCPUs (AMD EPYC, Intel Xeon).", "a PBEsol single point in VASP, on the coarse mesh, 9 runs (120 to 121 atoms): 586 to 2,256 s each on 16 vCPUs (AMD EPYC, Intel Xeon).", "a RPBE single point in VASP, on the coarse mesh, 9 runs (120 to 121 atoms): 652 to 1,205 s each on 16 vCPUs (AMD EPYC, Intel Xeon).", "a search for forms and paths with the learned potential PET-MAD-S 1.6, which only proposes structures (121 atoms): 2,012 s on 8 vCPUs (AMD EPYC).", "a search for forms and paths with the learned potential PET-OMat-S 1.0, which only proposes structures (121 atoms): 909 s on 8 vCPUs (Intel Xeon).", "the choice of the next runs, with any further paths from the learned potential PET-MAD-S 1.6, 10 runs: 2 to 37 s each on 4 vCPUs (AMD EPYC, Intel Xeon).", "a r²SCAN single point in VASP, to screen a proposed structure, 57 runs (121 atoms): 592 to 2,192 s each on 16 vCPUs (AMD EPYC, Intel Xeon).", "a r²SCAN relaxation in VASP, with the guest's force constants, 4 runs (121 atoms): 2,285 to 3,841 s each on 32 vCPUs (AMD EPYC, Intel Xeon).", "a r²SCAN search for a saddle in VASP, with the guest's force constants and a descent to its ends, 10 runs (121 atoms): 5,012 to 20,752 s each on 32 vCPUs (AMD EPYC, Intel Xeon).", "PBEsol single points in VASP, with and without spin, 2 runs (121 atoms): 1,855 to 2,164 s each on 16 vCPUs (AMD EPYC, Intel Xeon)."]}